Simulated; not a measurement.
{"reaction": "TiCl3F + HCl → TiCl4 + HF", "what": "Protolysis in the gas: the Cl of HCl takes the place of F on Ti, and that leaves with its H.", "about": "One reaction of two uncharged molecules in the gas. The first is a precursor for atomic layer or chemical vapour deposition, a fragment of one or the product of its earlier exchanges, and the other a co-reactant, etchant, by-product or radical that it may meet. Such reactions run where doses overlap, and are only analogues of those on a surface. The reaction was listed by rule, so the same pair may react faster in another way, and its molecules may never have been made. Each is taken as a monomer, though some, such as BH3 and many of Al's, dimerise. Formulas show which atoms are joined, and no multiple bonds.", "method": {"program": "PySCF 2.15.1, in Gaussian basis sets with density fitting. Elements beyond Kr have scalar-relativistic core potentials, and lighter ones no relativity.", "search": "The learned potential OrbMol-v2 searched each molecule's shapes, conformers and spins. It sought the path from random guesses with the bonds half made, and by drawing the free molecules together, and followed each saddle down on both sides. Isomers of one complex are taken to interconvert freely.", "structures": "The lowest few forms of each molecule and the lowest path's saddles were relaxed in ωB97X-D3(BJ), in def2-TZVP with def2-SVP on C and H. So were that path's intermediates, and the reactants' complex and the deepest one where the potential binds them by over 34 kJ/mol, in one whole spin. That functional also gave the harmonic vibrations (by finite differences), the dipoles, the Mayer bond orders and the Hirshfeld charges, whose free atoms are spherical, spin-restricted Hartree–Fock ones.", "energies": "Single points on those structures in def2-TZVPD, with no counterpoise correction. ωB97M-V is the main method, and each molecule has the spin that is lowest in it. Open shells are unrestricted, and so is a singlet saddle, pair's complex or molecule with a partly filled d shell, where ωB97X-D3(BJ) finds that lower. Those states were tested for stability only in that functional, from which the others start. The d⁰ molecules of Cr, Ru and Os were tested too, unless a doubt says otherwise, but are taken as open shells only where all four functionals prefer that by 8 kJ/mol or more, since exact exchange favours it. Other singlet molecules are restricted and untested. r²SCAN has no exact exchange, and usually puts barriers too low. Spin–orbit coupling is left out, but for the levels of free O, OH and halogen atoms, which are from separate first-order PBE0 runs in our DFT code.", "CCSD(T)": "On restricted Hartree–Fock orbitals with a frozen core, in def2-TZVPP, plus MP2's change on going to def2-QZVPP. It isn't extrapolated to a complete basis. Transition metals' outer s and p shells, and the d shells of Ga to Br and In to I, are correlated in these valence bases with no counterpoise correction, which overbinds their saddles and complexes (by up to 26 kJ/mol, or 39%, in a few tests in MP2).", "thermal_terms": "Ideal gases at 1 bar, of rigid rotors with unscaled harmonic vibrations, each in one conformer. The entropy of modes under about 100 cm⁻¹ is damped by Grimme's formula. All the methods share these terms.", "rates": "Transition-state theory from the free reactants over each saddle, with Eckart's tunnelling. That is in series with their meeting, as hard spheres 5 Å across, and with the products' parting, by detailed balance with such a meeting (or for a single product, with its falling apart at kT/h). They're forward rates, in the limit of high pressure, with any complex in a steady state. An error of 10 kJ/mol changes one eightfold at 300 °C. The shared entropies' error can be tenfold too, and isn't in the spread."}, "known_errors": ["Against measurements on small molecules, ωB97M-V missed three of our five marks. Its reaction enthalpies are off by 7 kJ/mol on average (8%) in 27 cases with no transition metal, which passed, and by 20 (24%) in 14 with one, which missed. Its 16 rates of abstraction are off threefold on average, which passed. Its 12 other rates are off twentyfold, and their changes between like cases by 106%, which missed. The worst are its only two of transition metals: Ti(NMe2)4 with NH3 is ten million times too slow, for no known reason, and Fe(CO)4 with H2, which changes spin, 20,000 times too fast. Its 20 activation energies are off by 7 kJ/mol (42%), which missed. In that order CCSD(T), which lacks that Ti case, is off by 6%, 16%, elevenfold, eightfold and 21%. Four more cases have no calculated rate. Nearly all the rates are of silanes and germanes, and none is of Mo, W, Ru, Rh or Ir, nor of an exchange between centres, a silylation, an addition to an oxo or a transfer of O.", "In 47 random cases with a rate, most of them small, a separate search from other random starts gave one over ten times higher in 1 (2%), by 300,000 times, and over ten times lower in 2.", "DFT refines only the potential's lowest saddle for a stage, unless that fails. "], "molecules": {"TiCl3F": {"spin": "singlet", "reacting_bonds": ["Ti–F 1.73 Å, order 1.03"], "dipole_D": 0.19, "symmetry_number": 3}, "HCl": {"spin": "singlet", "reacting_bonds": ["H–Cl 1.28 Å, order 0.99"], "dipole_D": 1.26, "symmetry_number": 1}, "TiCl4": {"spin": "singlet", "reacting_bonds": ["Ti–Cl 2.16 Å, order 1.20"], "dipole_D": 0.0, "symmetry_number": 12}, "HF": {"spin": "singlet", "reacting_bonds": ["H–F 0.93 Å, order 0.97"], "dipole_D": 1.9, "symmetry_number": 1}}, "reaction_enthalpy_at_298_K_kJ_mol": {"ωB97M-V": 29.1, "PW6B95-D3(BJ)": 21.4, "PBE0-D3(BJ)": 20.5, "r²SCAN-D4": 27.8, "CCSD(T)": 15.7, "range": "13.4 kJ/mol, 59% of their mean size", "signs": "agree"}, "of_which_zero_point_kJ_mol": 4.1, "reaction_entropy_at_298_K_J_mol_K": -14.2, "ωB97M-V_reaction_free_energy_at_1_bar_kJ_mol": {"100 °C": 34.5, "200 °C": 36.0, "300 °C": 37.6, "400 °C": 39.1}, "paths": [{"whole_spin": "singlet", "tries": 192, "path": "The lowest found. A lower one may exist.", "stages": [{"saddle_between": "the reactants' complex and the products' complex, by descents in DFT", "imaginary_mode_cm-1": "531i", "enthalpy_over_the_free_reactants_at_298_K_kJ_mol": {"ωB97M-V": 60.3, "PW6B95-D3(BJ)": 54.7, "PBE0-D3(BJ)": 48.4, "r²SCAN-D4": 43.3, "CCSD(T)": 55.4, "range": "17.0 kJ/mol, 32% of their mean size", "signs": "agree"}, "of_which_zero_point_kJ_mol": 0.5, "entropy_at_298_K_J_mol_K": -141.6, "parting": ["Ti–F 1.98 Å, order 0.52", "H–Cl 1.52 Å, order 0.51"], "forming": ["Ti–Cl 2.52 Å, order 0.62", "H–F 1.17 Å, order 0.42"], "charge_on_the_first_reactants_atoms_e": -0.02, "structure_Å": "Ti 0.00 0.00 0.00; Cl 1.87 0.41 -0.98; Cl -0.39 -2.11 -0.05; Cl -1.42 0.72 -1.47; F -0.82 1.25 1.30; Cl 1.09 -0.16 2.26; H -0.06 0.84 2.07"}]}], "rates": {"°C": [100, 200, 300, 400], "log10_rate_constant_cm3_per_molecule_and_s": {"ωB97M-V": [-22.2, -20.3, -19.1, -18.1], "PW6B95-D3(BJ)": [-21.4, -19.7, -18.5, -17.7], "PBE0-D3(BJ)": [-20.5, -19.0, -18.0, -17.2], "r²SCAN-D4": [-19.8, -18.4, -17.5, -16.8], "CCSD(T)": [-21.5, -19.8, -18.6, -17.8], "range": [2.4, 1.9, 1.6, 1.3]}, "ωB97M-V_log10_chance_per_collision": [-12.8, -11.0, -9.7, -8.9], "ωB97M-V_limited_at_300_°C_by": "a saddle", "ωB97M-V_tunnelling_factor_at_the_highest_saddle": [1.2, 1.1, 1.1, 1.1]}, "run_times": ["search over shapes, conformers and spins, with the learned potential OrbMol-v2, 4 runs (2 to 5 atoms): 10 to 18 s each on 4 vCPUs (AMD EPYC, Intel Xeon).", "ωB97X-D3(BJ) relaxations and vibrations, and single points in four functionals, in PySCF, 2 runs (5 atoms): 141 to 186 s each on 8 vCPUs (AMD EPYC).", "ωB97X-D3(BJ) relaxations and vibrations, and single points in four functionals, in PySCF, 2 runs (2 atoms): 8 to 10 s each on 4 vCPUs (AMD EPYC).", "search for a reaction's path, with the learned potential OrbMol-v2, 2 runs (7 atoms): 126 to 153 s each on 16 vCPUs (AMD EPYC, Intel Xeon).", "ωB97X-D3(BJ) saddle search and vibrations, and single points in four functionals, in PySCF (7 atoms): 1,197 s on 8 vCPUs (AMD EPYC).", "CCSD(T) in a triple-zeta basis, and MP2 in that and a quadruple-zeta one, in PySCF (7 atoms): 1,042 s on 16 vCPUs (AMD EPYC).", "CCSD(T) in a triple-zeta basis, and MP2 in that and a quadruple-zeta one, in PySCF, 2 runs (5 atoms): 345 to 423 s each on 8 vCPUs (AMD EPYC).", "CCSD(T) in a triple-zeta basis, and MP2 in that and a quadruple-zeta one, in PySCF, 2 runs (2 atoms): 4 s each on 4 vCPUs (AMD EPYC)."]}